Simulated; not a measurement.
{"property": "ideal shear strength", "host": "TaAl3", "host_structure": "D0₂₂", "load": "shear on (0 0 1) along [0 1 0]", "series": ["Ideal strengths of D0₂₂ TaAl3", "The ideal strength of D0₂₂ crystals in shear on (0 0 1) along [0 1 0]"], "definition": "The crystal's (0 0 1) planes, whose normal is z, are sheared evenly towards [0 1 0], which is x, with its atoms and the other five stresses relaxed. The ideal strength is the first peak of the true stress against the engineering strain, along a path that keeps the cell's periodicity and the symmetry that the load leaves. It is an upper bound for a crystal with no defects, and real ones usually fail far below it.", "method": "r²SCAN, PBEsol and RPBE each relaxed the crystal and followed its own path, in VASP 6.6.1 (a patched build), in a cell of 4 atoms with 3,087 k-points and Methfessel–Paxton smearing of 0.2 eV. All values are from plane waves to 600 eV and the PAW datasets Ta_sv_GW and Al. Stresses were corrected for the basis's Pulay stress. An optimiser of ours relaxed whatever the load's symmetry leaves free, until what was left should change the stress by about 1% or 0.02 GPa, though a point, even the peak, can be some 6% high where the crystal is about to give way. The highest point was then nudged, within that symmetry, and relaxed again more tightly. A fall of under 2% or 0.12 GPa isn't counted as a peak. The peak is the highest calculated point, so its strain can be off by half a step, and its stress can be about 2% low. The runs had no spin, and at the highest stress a start from parallel moments found no lower state. r²SCAN's path was tested near its highest stress, and further back if it was unstable there. The test took the phonons by finite displacements (Phonopy), at the 8 wavevectors of a supercell of 32 atoms with 128 k-points, and long waves in every direction from the elastic constants under that stress. It misses instabilities at other wavevectors, and any that has healed by that strain. Wavevectors are in the conventional cell's reciprocal vectors. There is no spin–orbit coupling, zero-point motion or temperature.", "known_errors": "On the cases calculated so far, the main method missed its check against published measurements, most of them taken from abstracts or at second hand: a crystal's lowest limit in shear differed from the stress at an indenter's first pop-in by 38% (1.9 GPa) at the median of 22 crystals, and was the higher in 12, and the order was right in 83% of the pairs whose measurements differ by over 30%. In a sample of cases, a finer k-mesh with less smearing moved most peaks by under 1%, but several metals' by up to 7%. Where a curve pauses, the mesh can also decide whether that pause counts as the first peak, and so change the value severalfold. Single points in a second code, our DFT code, on the same structures gave most peak stresses within 2%, and all over 1 GPa within 6%. A metal's first slope is less certain than its peak. ", "peak_stress_GPa": {"r2SCAN": 19.8, "PBEsol": 17.8, "RPBE": 16.0}, "agreement": "The methods span 3.8 GPa, or 21% of their mean size.", "strain_at_the_peak_percent": {"r2SCAN": 30.0, "PBEsol": 28.0, "RPBE": 28.0}, "how_the_path_ends": {"r2SCAN, PBEsol and RPBE": "The stress passes through a smooth peak."}, "earlier_instability": "In r²SCAN the path becomes unstable at about 21.4% strain and 18.2 GPa, which is 92% of its highest stress, by a soft phonon at q = (0.5, 0.5, 0). Beyond that the crystal would leave this path. It may fail there, or turn into a less symmetric form that carries more, which wasn't followed.", "peak_stress_over_modulus_under_this_load_r2SCAN": 0.168, "unstrained_crystal": {"space_group": "I4/mmm (139)", "conventional_cell_to_which_the_indices_refer": {"r2SCAN": {"a_ang": 3.833, "c_ang": 8.496}, "PBEsol": {"a_ang": 3.83, "c_ang": 8.503}, "RPBE": {"a_ang": 3.882, "c_ang": 8.61}}, "modulus_under_this_load_from_the_elastic_constants_r2SCAN_GPa": 118, "the_same_from_a_parabola_through_the_path's_first_three_points_r2SCAN_GPa": 118, "structure_r2SCAN": {"cell_ang": [[1.916, 1.916, 4.248], [-1.916, -1.916, 4.248], [1.916, -1.916, -4.248]], "atoms_ang": ["Ta 0.000 0.000 0.000", "Al 0.000 0.000 4.248", "Al 1.916 0.000 2.124", "Al 0.000 -1.916 2.124"]}}, "path_r2SCAN": {"columns": ["strain_percent", "stress_GPa", "energy_meV_per_atom", "volume_change_percent", "strain_along_z_percent", "the_Ta–Al_bond_that_stretches_most_ang"], "rows": ["0.0 | 0.0 | 0.0 | 0.0 | 0.0 | 2.861", "1.4 | 1.64 | 1.1 | 0.0 | 0.0 | 2.883", "3.5 | 4.07 | 7.0 | 0.1 | 0.1 | 2.918", "7.0 | 7.93 | 27.4 | 0.4 | 0.4 | 2.983", "10.5 | 11.4 | 60.2 | 1.0 | 1.0 | 3.055", "14.0 | 14.3 | 103.5 | 1.8 | 1.7 | 3.136", "17.5 | 16.5 | 154.9 | 2.7 | 2.5 | 3.225", "21.0 | 18.1 | 211.4 | 3.7 | 3.5 | 3.316", "24.5 | 19.1 | 270.9 | 4.8 | 4.6 | 3.414", "28.0 | 19.7 | 332.8 | 6.1 | 5.8 | 3.514", "30.0 | 19.8 | 368.7 | 6.8 | 6.5 | 3.574", "31.5 | 19.7 | 394.1 | 7.3 | 7.0 | 3.618", "33.2 | 19.4 | 422.1 | 7.8 | 7.6 | 3.674"]}, "tests_of_stability_r2SCAN": {"columns": ["strain_percent", "lowest_phonon", "stiffness_of_the_softest_long_wave_GPa"], "rows": ["14.0 | 2.66 THz at q = (0.5, 0.5, 0) | 46.1", "21.0 | 0.63 THz at q = (0.5, 0.5, 0) | 19.6", "24.5 | 1.73i THz at q = (0.5, 0.5, 0) | 10.2"]}, "path_PBEsol_strain_percent_and_stress_GPa": "0.0 0.0; 1.4 1.54; 3.5 3.81; 7.0 7.39; 10.5 10.6; 14.0 13.2; 17.5 15.1; 21.0 16.5; 24.5 17.3; 28.0 17.8; 31.5 17.4", "path_RPBE_strain_percent_and_stress_GPa": "0.0 0.0; 1.4 1.4; 3.5 3.46; 7.0 6.71; 10.5 9.58; 14.0 11.9; 17.5 13.6; 21.0 14.8; 24.5 15.6; 28.0 16.0; 31.5 15.9", "at_the_highest_stress_r2SCAN": {"space_group": "C2/m (12)", "stresses_xx_yy_zz_yz_xz_xy_GPa_tension_positive": [0.0, 0.01, -0.01, 0.0, 19.8, 0.0], "bonds_in_the_cell_with_their_lengths_unstrained_and_here_ang": ["2 Ta–Al: 2.86 to 3.57", "2 Al–Al: 2.86 to 3.41", "4 Al–Al: 2.86 to 3.03", "2 Al–Al: 2.71 to 2.82", "4 Ta–Al: 2.86 to 2.92", "4 Ta–Al: 2.71 to 2.72", "2 Al–Al: 2.71 to 2.62", "2 Ta–Al: 2.86 to 2.66", "2 Al–Al: 2.86 to 2.64"], "structure": {"cell_ang": [[3.296, 1.823, 4.523], [-0.743, -1.823, 4.523], [0.743, -1.823, -4.523]], "atoms_ang": ["Ta 0.000 0.000 0.000", "Al 1.276 0.000 4.523", "Al 2.725 0.000 2.313", "Al 0.571 -1.823 2.210"]}}, "run_times": ["r²SCAN relaxation of the crystal, in VASP (4 atoms): 631 s on 16 vCPUs (AMD EPYC).", "r²SCAN relaxations along the path, in VASP, 3 runs (4 atoms): 955 to 1,707 s each on 16 vCPUs (AMD EPYC).", "r²SCAN single point at the peak, and a trial of moments, in VASP (4 atoms): 624 s on 16 vCPUs (AMD EPYC).", "r²SCAN phonons and stiffness of the unstrained crystal, in VASP (32 atoms): 1,838 s on 32 vCPUs (Intel Xeon).", "r²SCAN phonons and stiffness of the strained crystal, in VASP, 3 runs (32 atoms): 5,795 to 6,931 s each on 32 vCPUs (AMD EPYC).", "PBEsol relaxation of the crystal, in VASP (4 atoms): 64 s on 16 vCPUs (AMD EPYC).", "PBEsol relaxations along the path, in VASP (4 atoms): 1,123 s on 16 vCPUs (AMD EPYC).", "RPBE relaxation of the crystal, in VASP (4 atoms): 93 s on 16 vCPUs (AMD EPYC).", "RPBE relaxations along the path, in VASP (4 atoms): 1,119 s on 16 vCPUs (AMD EPYC)."]}